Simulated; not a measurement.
{"formula": "Rb3BAsP", "space_group": "Cc", "property": "effective masses", "method": {"name": "r²SCAN+rVV10 without spin–orbit coupling or phonons, as the bare bands' conductivity masses, averaged over each edge's carriers at 300 K", "program": "The DFT code and BoltzTraP2 26.3.1", "known_error": "In our tests against HSE06 with spin–orbit coupling, r²SCAN's mean masses were 8% off for the electrons of 12 semiconductors and 13% off for the holes of nine, which were mostly too light."}, "notes": ["A carrier's mass is the harmonic mean over directions.", "The distance to the next band is the least at one k-point, among the states within 0.1 eV of the edge.", "Coordinates of k are in the reciprocal axes of the conventional cell.", "The remaining notes are on the crystal's structure and ground state.", "The gap in r²SCAN+rVV10 is typically 20 to 30% too narrow, by our tests."], "structure": {"cell": {"a": 9.588, "b": 9.258, "c": 9.513, "beta": 111.01}, "sites": [["Rb", "4a", 0, 0.0511, 0], ["Rb", "4a", 0.0873, 0.4477, 0.033], ["Rb", "4a", 0.2934, 0.1527, 0.7688], ["B", "4a", 0.2994, 0.217, 0.2625], ["As", "4a", 0.1719, 0.2195, 0.3729], ["P", "4a", 0.4201, 0.2208, 0.1598]], "relaxed_in": "r²SCAN+rVV10", "starting_structure": "a guess, made by putting other elements into another crystal's structure, and relaxing or resizing it with learned potentials"}, "values": {"electron_mass_mₑ": 0.58, "electron_masses_by_direction_mₑ": {"at 7° from c": 0.51, "at 7° from the normal to the bc plane": 0.58, "along b": 0.68}, "electron_density_of_states_mass_mₑ": 0.65, "effective_density_of_conduction_states_at_300_K_per_cm3": 1.3e+19, "conduction_bottom_at": "Γ", "distance_to_the_next_conduction_band_eV": 0.4, "hole_mass_mₑ": 2.5, "hole_masses_by_direction_mₑ": {"at 14° from the normal to the bc plane": 1.9, "at 14° from c": 2.5, "along b": 3.5}, "hole_density_of_states_mass_mₑ": 3.7, "effective_density_of_valence_states_at_300_K_per_cm3": 1.8e+20, "valence_top_at": "zone-boundary point k = (0, 1, 0)", "distance_to_the_next_valence_band_eV": 0.0}, "ground_state": {"method": "r²SCAN+rVV10", "program": "dft", "energy_above_hull_meV_per_atom": 0, "magnetic_order": "none"}, "run_times": {"this_property": ["r²SCAN+rVV10 single point with band energies, 5 runs (12 atoms, 30 k-points): from 12 s (bands at 44 k-points) to 64 s (bands at 320 k-points) on 16 vCPUs (Intel Xeon), summing to 3.3 min.", "r²SCAN+rVV10 single point with band energies (12 atoms, 30 k-points, bands at 14 k-points): 28 s on 4 vCPUs (Intel Xeon).", "BoltzTraP2, band interpolation and Boltzmann transport (12 atoms, 6 bands, 571 irreducible k-points): 18 s on 4 vCPUs (AMD EPYC).", "Together these used 55 vCPU-minutes."]}}